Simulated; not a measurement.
{"series": "Crystals of Ni and O", "what_changes": "the composition, and with it the structure", "about": "These values are gathered from the members' own records, and the series may have further members that aren't given here. A pair of members is compared in the methods that have both. The methods disagree on it if two put it in opposite orders, each by more than any stated margin, and it's otherwise too close to tell if one is within that margin. Signs are counted likewise. A percentage is null where the mean size is within the margin. Agreement between methods doesn't show that they're right.", "quantities": [{"quantity": "the static energy of formation from the elements, in eV an atom", "methods_and_checks": ["Plane-wave PAW DFT, with no Hubbard U or spin–orbit coupling. rev-vdW-DF2 made the structures, and the other functionals are single points on those. Each energy had a search for lower electronic states, and is extrapolated to no smearing. optB88-vdW is close kin to rev-vdW-DF2, so their agreement shows little, and RPBE has no dispersion, which leaves layered and molecular crystals strained or unbound. O is counted from the free molecule. This sort of solid hasn't been checked against measurements here."], "members": [{"member": "NiO in R-3m (166)", "rev-vdW-DF2": -0.748, "r²SCAN+rVV10": -1.255, "optB88-vdW": -0.85, "RPBE": -0.519}, {"member": "NiO2 in R-3m (166)", "rev-vdW-DF2": -0.803, "r²SCAN+rVV10": -0.91, "optB88-vdW": -0.874, "RPBE": -0.549}], "agreement": {"margin": 0.01, "all methods": {"on_each_member's_sign": {"agree": 2, "disagree": 0}, "on_each_pair's_order": {"agree": 0, "disagree": 1}}, "r²SCAN+rVV10 against rev-vdW-DF2": {"on_each_member's_sign": {"agree": 2, "disagree": 0}, "on_each_pair's_order": {"agree": 0, "disagree": 1}, "mean_difference": -0.307, "mean_absolute_difference_as_percent_of_the_mean_size": 39.6, "mean_absolute_difference_in_changes_between_members_as_percent_of_their_mean_size": 727.3}, "optB88-vdW against rev-vdW-DF2": {"on_each_member's_sign": {"agree": 2, "disagree": 0}, "on_each_pair's_order": {"agree": 1, "disagree": 0}, "mean_difference": -0.0865, "mean_absolute_difference_as_percent_of_the_mean_size": 11.2, "mean_absolute_difference_in_changes_between_members_as_percent_of_their_mean_size": 56.4}, "RPBE against rev-vdW-DF2": {"on_each_member's_sign": {"agree": 2, "disagree": 0}, "on_each_pair's_order": {"agree": 1, "disagree": 0}, "mean_difference": 0.241, "mean_absolute_difference_as_percent_of_the_mean_size": 31.1, "mean_absolute_difference_in_changes_between_members_as_percent_of_their_mean_size": 45.5}}}]}